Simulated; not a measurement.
{"film": "amorphous In–Zn oxide (In:Zn = 1:3)", "defect": "an oxygen vacancy", "series": "Oxygen vacancies in amorphous In–Zn oxide (In:Zn = 1:3), from site to site", "method": "Plane-wave PAW DFT in our DFT code, at the one k-point (¼, ¼, ¼) and at the film's own fixed lattice. r²SCAN found the structures, with the middle of a smooth cutoff at 330 eV in the searches and then at 540 eV. HSE06, DD-PBE0 and HISS are single points at those structures, at 510 eV. DD-PBE0 has 1/ε∞ = 0.252 of exact exchange, by the film's calculated ε∞, and HISS is a double range-separated hybrid. An even number of electrons was relaxed without spin, and then tested for a lower magnetic state in r²SCAN, but in the hybrids only at saddles with a narrow gap. \"HSE06, relaxed\" is no single point, but has each structure converged again in HSE06. At each charge DFT relaxed starting structures about the site, and for a full shell that stayed there a learned potential proposed more. The lowest form at the site was taken, which needn't be the lowest in the cell. Where hops were searched, it then settled, step by step, into any lower minimum that it reaches with its electrons kept, either over less than 0.2 eV or, if that minimum is no hop away, by a way no higher than its lowest hop. Values are for the settled form unless they say otherwise. A vacancy lies at that O site of the perfect film which is left over when all O are matched to those by the least movement, so it can move while trapped electrons stay on some of the same metals. An ionised one often settles at another site, and its main level then includes that move. Annealing, which wasn't done, would let an ionised one find lower sites and the glass close up further about it, and so raise its levels. A hop moves an O or H by over 1.5 Å to another site, or changes what an H is bonded to. It keeps any trapped electrons at every minimum and saddle on its way, and in r²SCAN has a barrier back of at least 0.15 eV. Its barrier is r²SCAN's highest saddle over the start, with no zero-point energy or correction for images. Where it has several, those within 0.1 eV of that one were tested too, and some lower ones, as where its prefactor is large. Its rate adds the waiting time over any of them that lengthens the wait by a quarter or more in some method. An untested one may still be the slowest. A rate is along that one way, and counts no time in any minimum but the start. A hop's end may fall further. A single hop may be undone, so these aren't the activation energies of diffusion. Climbing-image nudged elastic bands (NEBs) ran towards the likeliest neighbouring minima. A saddle was sought at each hump, and any that converged was relaxed down both sides, until saddles, or NEBs with no hump, joined the two ends, or a few rounds had run. The lowest hops found are given, with each sort of end in turn. Rates are from harmonic transition-state theory with quantum modes and no thermal expansion, times Skodje and Truhlar's tunnelling factor for a parabolic barrier. A prefactor is one saddle's rate divided by exp(−barrier/kT), so it includes the zero-point energy, which the barrier leaves out. Every method's rate has r²SCAN's prefactor, in which any other mode within 15 cm⁻¹ of zero counts as 15. The modes are the whole cell's, at the lower cutoff. Structures and charges are r²SCAN's. In, Ga and Zn count as bonded to O within 2.65, 2.35 and 2.5 Å, and to H within 2.45, 2.2 and 2.25. A bond to O is broken or made if it passes that by 0.15 Å on both sides. Coordinates are in Å from the O, the vacant site, the H or the middle of two H.", "film's_making": "The film is modelled by 7 cubic, periodic and stoichiometric cells of 153 atoms, with no surface and no hydrogen of their own. A learned potential cooled each from a melt, at 30 K/ps from 1,900 to 700 K, at no pressure. Most compositions were cooled more slowly, but those like this one then tend to crystallise. 3 more of this film's cells were dropped for beginning to crystallise. r²SCAN relaxed the cells to zero pressure, though a cube keeps a shear stress of about 1 GPa, and aged them: it put a vacancy (neutral, and +2) or a proton at each O, or a hydride beside each metal atom, relaxed, undid that and relaxed again, and kept any form that was over 0.04 eV lower with no O–O or metal–metal bond. A wider search can still find lower ones. A sputtered or ALD film isn't made so, and its structure may differ.", "known_errors": "At 34 sites r²SCAN's search was repeated with twice the effort and another seed. Of their 50 lowest barriers, 37 stayed within 0.05 eV. The rest moved by a median of 24%, and three several-fold, mostly as the defect began in another form. At the full cutoff and with opposite finite differences, 12 hops' r²SCAN prefactors moved by 0.08 of a decade (root mean square; 20%), but the harmonic approximation itself wasn't tested. Converged again in cells eight times as large, in r²SCAN at the lower cutoff, 61 barriers moved by 0.10 eV (root mean square; 12% of their mean), and most where the defect rearranges the film widely. Nine more had saddles whose filled level lay over r²SCAN's conduction edge or within 0.3 eV of it, and at least four of those ionised. Even with their electrons kept at the defect, the nine fell by 25% on average (17% in HSE06 at those structures), and two by over 75%. At the same structures, 31 r²SCAN barriers differed in VASP by 0.05 eV (root mean square; 6%). Against the RPA at the same structures, 36 barriers of defects with H were on average 12% lower in r²SCAN, and 7 to 8% in HSE06 and DD-PBE0, while HISS's scattered by 12%. For 24 of bare vacancies, the root mean square difference was 5% in HSE06 and DD-PBE0, 10% in r²SCAN and 14% in HISS. ", "lab_check": "We found no measured barrier or rate that is known to be this defect's, so these values are unchecked. Models of films' anneals and transistors' drift that were built on like calculations have missed their tests against measurements.", "cell": {"atoms": "In18 Zn54 O81", "side_Å": 12.46, "film's_density_g/cm³": 6.03}, "site": "cell 6, site 104 (Zn4), an O that was chosen at random, apart from its cell's others", "charges": [{"charge": "+2", "start": {"vacant_O_site_in_the_perfect_film": {"its_metals_(and_how_many_O_each_has)": "Zn at 1.92 Å (3 O), Zn at 1.96 Å (4 O), Zn at 1.99 Å (4 O), Zn at 2.02 Å (4 O)", "Bader_charge_e": -1.28, "electron's_potential_energy_over_the_mean_at_O_eV": 0.11}}, "search": "11 relaxations at neighbouring places, 37 NEBs and 31 saddles", "hops": [{"hop": "the vacancy moves", "saddles_on_the_way": 4, "at_the_highest": "a rearrangement on the way", "film's_change": {"furthest_move": "O by 2.18 Å", "move_over_0.5_Å": "6 O and 12 Zn", "bonds_broken": "1 In–O and 14 Zn–O", "bonds_made": "1 In–O and 11 Zn–O"}, "saddle": {"its_unstable_mode_moves_most": "O", "moving_O's_metals": "Zn at 1.88 Å (4 O), Zn at 1.91 Å (4 O), Zn at 1.96 Å (4 O)", "atoms_within_3.5_Å_of_the_moving_O_xyz": "O 0.00 0.00 0.00; Zn 0.11 -1.75 0.67; Zn -0.49 -0.07 -1.84; Zn 1.14 1.53 0.45; Zn -2.74 0.04 0.32; O 1.27 0.55 -2.56; Zn 2.63 0.18 -1.29; O 0.57 2.75 -0.92; O 0.96 1.62 2.38; O -1.73 1.45 -2.24; O -1.47 -2.16 1.92; O -2.48 0.95 1.89; O 1.35 -2.02 2.18; Zn -0.98 2.05 2.42; O -0.21 -3.27 -0.55; Zn -1.38 3.00 -0.95; O -1.27 -1.60 -2.78", "imaginary_wavenumber_cm⁻¹": 102}, "end": {"metals_about_the_emptied_site": "InZn3"}, "end_over_the_start_eV": {"r²SCAN": -0.24, "HSE06": -0.36, "DD-PBE0": -0.37, "HISS": -0.74, "HSE06, relaxed": -0.35}, "barrier_eV": {"r²SCAN": 0.39, "HSE06": 0.38, "DD-PBE0": 0.38, "HISS": 0.17, "HSE06, relaxed": 0.4}, "barrier's_range_across_methods": {"eV": 0.22, "percent_of_their_mean": 65}, "zero-point_change_eV": 0.09, "other_saddles_that_slow_it": [{"over_r²SCAN's_highest_eV": {"r²SCAN": -0.05, "HSE06": -0.05, "DD-PBE0": -0.05, "HISS": 0.05}, "imaginary_wavenumber_cm⁻¹": 53, "zero-point_change_eV": 0.04, "prefactor_THz": {"100 °C": 1.6, "250 °C": 2.0, "400 °C": 2.3}}, {"over_r²SCAN's_highest_eV": {"r²SCAN": -0.2, "HSE06": -0.16, "DD-PBE0": -0.15, "HISS": 0.11}, "imaginary_wavenumber_cm⁻¹": 84, "zero-point_change_eV": -0.02, "prefactor_THz": {"100 °C": 6.2, "250 °C": 5.9, "400 °C": 5.9}}], "rates": {"100 °C": {"prefactor_THz": 0.078, "log10_of_the_rate_per_second": {"r²SCAN": 5.6, "HSE06": 5.7, "DD-PBE0": 5.8, "HISS": 8.4, "HSE06, relaxed": 5.5}, "range_in_decades": 2.8}, "250 °C": {"prefactor_THz": 0.12, "log10_of_the_rate_per_second": {"r²SCAN": 7.3, "HSE06": 7.4, "DD-PBE0": 7.5, "HISS": 9.3, "HSE06, relaxed": 7.3}, "range_in_decades": 2.0}, "400 °C": {"prefactor_THz": 0.15, "log10_of_the_rate_per_second": {"r²SCAN": 8.2, "HSE06": 8.3, "DD-PBE0": 8.4, "HISS": 9.8, "HSE06, relaxed": 8.2}, "range_in_decades": 1.6}}, "notes": ["Its rates count the other saddles given too, while the barrier and the prefactor beside them are those of r²SCAN's highest alone. A height over it is from single points at both saddles, as the search left them, with spin tested only at a narrow gap. Relaxed HSE06 takes HSE06's."]}, {"hop": "the vacancy moves", "saddles_on_the_way": 1, "at_the_highest": "a rearrangement on the way", "film's_change": {"furthest_move": "O by 1.81 Å", "move_over_0.5_Å": "4 O and 7 Zn", "bonds_broken": "10 Zn–O", "bonds_made": "6 Zn–O"}, "saddle": {"its_unstable_mode_moves_most": "O", "moving_O's_metals": "Zn at 1.88 Å (4 O), Zn at 1.92 Å (4 O), Zn at 1.95 Å (4 O)", "atoms_within_3.5_Å_of_the_moving_O_xyz": "O 0.00 0.00 0.00; Zn 0.11 -1.70 0.79; Zn -0.57 -0.10 -1.83; Zn 1.09 1.55 0.47; Zn 2.53 0.20 -1.27; O 1.18 0.58 -2.55; Zn -2.74 -0.45 0.94; O 0.50 2.77 -0.90; O 0.87 1.58 2.40; O -1.66 -1.79 1.83; O -1.76 1.46 -2.28; O -0.27 -3.25 -0.30; O 1.33 -1.97 2.33; Zn -1.46 2.97 -0.95; O 3.15 1.46 0.15; Zn -1.03 2.24 2.48", "imaginary_wavenumber_cm⁻¹": 114}, "end": {"metals_about_the_emptied_site": "Zn4"}, "end_over_the_start_eV": {"r²SCAN": -0.67, "HSE06": -0.79, "DD-PBE0": -0.8, "HISS": -1.16, "HSE06, relaxed": -0.78}, "barrier_eV": {"r²SCAN": 0.41, "HSE06": 0.36, "DD-PBE0": 0.36, "HISS": 0.12, "HSE06, relaxed": 0.38}, "barrier's_range_across_methods": {"eV": 0.29, "percent_of_their_mean": 90}, "zero-point_change_eV": 0.09, "rates": {"100 °C": {"prefactor_THz": 0.077, "log10_of_the_rate_per_second": {"r²SCAN": 5.3, "HSE06": 6.0, "DD-PBE0": 6.1, "HISS": 9.3, "HSE06, relaxed": 5.8}, "range_in_decades": 3.9}, "250 °C": {"prefactor_THz": 0.12, "log10_of_the_rate_per_second": {"r²SCAN": 7.1, "HSE06": 7.6, "DD-PBE0": 7.6, "HISS": 9.9, "HSE06, relaxed": 7.4}, "range_in_decades": 2.8}, "400 °C": {"prefactor_THz": 0.14, "log10_of_the_rate_per_second": {"r²SCAN": 8.1, "HSE06": 8.5, "DD-PBE0": 8.5, "HISS": 10.3, "HSE06, relaxed": 8.3}, "range_in_decades": 2.2}}}, {"hop": "the vacancy moves", "saddles_on_the_way": 6, "at_the_highest": "a rearrangement on the way", "film's_change": {"furthest_move": "Zn by 2.03 Å", "move_over_0.5_Å": "11 Zn, 8 O and 2 In", "bonds_broken": "3 In–O and 15 Zn–O", "bonds_made": "1 In–O and 15 Zn–O"}, "saddle": {"its_unstable_mode_moves_most": "Zn", "moving_O's_metals": "Zn at 1.95 Å (4 O), Zn at 2.04 Å (4 O), In at 2.09 Å (5 O)", "atoms_within_3.5_Å_of_the_moving_O_xyz": "O 0.00 0.00 0.00; Zn 0.65 -1.51 -1.04; Zn -1.51 0.12 -1.36; In 0.82 1.83 0.56; Zn -2.29 -0.35 1.01; O -2.51 1.24 -0.12; O -0.67 -1.04 -2.60; O 0.32 1.35 2.64; O -2.50 -1.63 -0.45; O 2.10 -0.83 -2.21; O 2.95 1.27 0.50; Zn 2.92 0.70 -1.35; O -0.58 3.26 -0.33; O 0.34 -3.30 -0.34; Zn -0.31 -0.37 3.31", "imaginary_wavenumber_cm⁻¹": 79}, "end": {"metals_about_the_emptied_site": "In3Zn"}, "end_over_the_start_eV": {"r²SCAN": 0.61, "HSE06": 0.48, "DD-PBE0": 0.48, "HISS": 0.21, "HSE06, relaxed": 0.48}, "barrier_eV": {"r²SCAN": 0.8, "HSE06": 0.69, "DD-PBE0": 0.68, "HISS": 0.38, "HSE06, relaxed": 0.69}, "barrier's_range_across_methods": {"eV": 0.43, "percent_of_their_mean": 66}, "zero-point_change_eV": 0.16, "rates": {"100 °C": {"prefactor_THz": 0.00037, "log10_of_the_rate_per_second": {"r²SCAN": -2.3, "HSE06": -0.7, "DD-PBE0": -0.7, "HISS": 3.5, "HSE06, relaxed": -0.8}, "range_in_decades": 5.8}, "250 °C": {"prefactor_THz": 0.0007, "log10_of_the_rate_per_second": {"r²SCAN": 1.1, "HSE06": 2.2, "DD-PBE0": 2.3, "HISS": 5.2, "HSE06, relaxed": 2.2}, "range_in_decades": 4.1}, "400 °C": {"prefactor_THz": 0.00092, "log10_of_the_rate_per_second": {"r²SCAN": 2.9, "HSE06": 3.8, "DD-PBE0": 3.9, "HISS": 6.1, "HSE06, relaxed": 3.8}, "range_in_decades": 3.2}}}]}, {"charge": "0", "start": {"vacant_O_site_in_the_perfect_film": {"its_metals_(and_how_many_O_each_has)": "Zn at 1.92 Å (3 O), Zn at 1.96 Å (4 O), Zn at 1.99 Å (4 O), Zn at 2.02 Å (4 O)", "Bader_charge_e": -1.28, "electron's_potential_energy_over_the_mean_at_O_eV": 0.11}, "trapped_electrons": {"of_the_highest_filled_level": "Zn with 2 O has 20% (and gains 0.59 e), Zn with 3 O has 16% (and gains 0.35 e)", "closest_of_those_metals": "Zn–Zn at 2.53 Å, against 3.36 in the perfect film"}}, "search": "12 relaxations at neighbouring places, 18 NEBs and 23 saddles", "ionising": "It can give electrons to the conduction band. In r²SCAN the lowest such way found has its top 0.08 eV over the start. That is only an upper bound, and has no rate, since the band lies well over its true edge at this k-point.", "hops": "None with a converged saddle and its electrons trapped all the way was found within about 3.5 eV, which doesn't show that there is none."}], "note_on_the_runs": "A run of rough relaxations has up to four, with the time of all and the steps of the longest.", "run_times": ["rough r²SCAN relaxations of a search, in our DFT code, 6 runs (152 atoms): 185 to 366 s each on 8 vCPUs (AMD EPYC).", "rough r²SCAN bands, with their saddles and descents, in our DFT code, 55 runs (152 atoms): 105 to 1,855 s each on 8 vCPUs (AMD EPYC, Intel Xeon).", "r²SCAN saddle search and single point, in our DFT code, 4 runs (152 atoms): 184 to 343 s each on 8 vCPUs (AMD EPYC).", "single points in HSE06, DD-PBE0, HISS, with the search for lower states, in our DFT code, 6 runs (152 atoms): 33 to 39 s each on one H200.", "HSE06 saddle search and single point, in our DFT code, 3 runs (152 atoms): 22 to 28 s each on one H200.", "r²SCAN relaxation and single point, in our DFT code, 3 runs (152 atoms): 197 to 206 s each on 8 vCPUs (AMD EPYC).", "HSE06 relaxation and single point, in our DFT code, 3 runs (152 atoms): 17 s each on one H200.", "the whole cell's rough r²SCAN force constants, by finite differences, in our DFT code, 4 runs (152 atoms): 126 to 159 s each on one H200.", "the whole cell's rough r²SCAN force constants, by finite differences, in our DFT code, 8 runs (152 atoms): 136 to 182 s each on one H100.", "single points in r²SCAN, HSE06, DD-PBE0, HISS, with the search for lower states, in our DFT code, 10 runs (152 atoms): 37 to 59 s each on one H100."]}